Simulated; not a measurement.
{"material": "R-3m Bi₂Te₂Se(0001) on I4₁/amd Mg₂NF(101)", "family": "junctions of semiconductors and insulators", "design": {"substrate": "Mg2NF", "film": "Bi2Te2Se", "fit": 1}, "method": "One abrupt interface between two stoichiometric slabs in vacuum, at 0 K, with the film strained to the substrate. Indices are on the axes of each space group's standard setting. Each crystal was relaxed beforehand in r²SCAN+rVV10 in VASP. The learned potential PET-MAD ranked its faces and endings, and with D3 chose the arrangement, and but for magnetic metals and some other magnets set the film's thinning and inner displacements and each slab's far face, which DFT holds as they are. r²SCAN+rVV10 in our DFT code (PAW, 480 eV, dipole correction) relaxed up to 6 Å on each side of the interface, and the same atoms of each slab alone, for up to three pairs of endings. The values are those of the pair with the highest work of separation less the cost of its two cuts, which is the potential's less what the bare slabs gain in DFT. Band edges are those of the unstrained bulk crystals in HSE06, plus any spin–orbit shift, lined up by the atoms' potentials in each slab's middle, and followed to the interface along any field there. The spin–orbit shifts of Bi₂Te₂Se are HSE06's own, on that build. They're how far the whole zone's edges move, against the mean potential, when the coupling is turned on.", "check_against_measurements": {"summary": "The valence offsets were compared with published measurements on 103 pairs, whatever face was measured, and the conduction offsets on 40, many of them derived from measured gaps. They were 0.91 and 0.93 eV off (root mean square). Half of the valence offsets were within 0.38 eV, but 19 missed by over 1 eV, and the worst by 3.9 eV. Sorted afterwards, those with a face that is said to be made neutral by a partly filled plane, or with a warning of a field, did no better than predicting no change, and those with a gap of over 6 eV were about 1.2 eV off. The work and the dipole are unchecked. About a fifth of the library was added after this comparison: most of its magnets, ordered alloys and semimetals, every crystal of over 24 atoms, and those with Pr, Nd or a noble gas.", "properties": {"valence offset": {"bar": "missed, with a mean error in a change of 0.92 eV, against a bar of 0.35 and 1.76 for predicting no change", "least_change_taken_as_resolved": "0.95 eV"}, "conduction offset": {"bar": "missed, with a mean error in a change of 0.70 eV, against a bar of 0.35 and 1.42 for predicting no change", "least_change_taken_as_resolved": "0.95 eV"}}}, "known_limit": "Our DFT code often warns that a k-mesh, which is shifted off Γ, lacks the crystal's symmetry. For 107 bulk crystals with that warning, the HSE06 gaps were within 0.1 eV of VASP's. Its effect on the slabs is untested.", "warnings": ["Nothing tests how far the two crystals would react in time, or whether this interface could be grown. Other faces, endings or oxygen contents can give very different values."], "caution": "Some of these results are doubtful; see the notes after them.", "substrate": {"formula": "Mg2NF", "space_group": "I4_1/amd", "lattice_lengths_A": [4.156, 4.156, 9.986], "face": "(101)", "cells_in_the_ending": 1, "outer_planes_before_relaxing": "MgF, MgN at 1.0 Å, MgN at 1.8 Å, MgF at 2.8 Å", "on_the_relaxed_bare_face": "each element's outermost atom lies at a depth of 0.0 Å for F, 0.3 Å for Mg and 1.1 Å for N", "hse06_gap_eV": 3.67, "r2scan_rvv10_gap_without_spin_orbit_coupling_eV": 2.93, "spin_orbit_coupling_included": false, "bare_ionisation_energy_eV": 4.45, "bare_electron_affinity_eV": 0.77}, "film": {"formula": "Bi2Te2Se", "space_group": "R-3m", "lattice_lengths_A": [4.306, 4.306, 30.945], "face": "(0001)", "cells_in_the_ending": 1, "outer_planes_before_relaxing": "Te, Bi at 1.8 Å", "on_the_relaxed_bare_face": "each element's outermost atom lies at a depth of 0.0 Å for Te, 1.8 Å for Bi and 3.7 Å for Se", "note": "The lattice lengths are the unstrained crystal's, and the bare levels the strained film's.", "hse06_gap_eV": 0.24, "r2scan_rvv10_gap_without_spin_orbit_coupling_eV": 0.54, "spin_orbit_coupling_included": true, "bare_ionisation_energy_eV": 5.3, "bare_electron_affinity_eV": 5.06}, "fit": "6 cells of Bi₂Te₂Se(0001) on 4 of Mg₂NF(101), with [1-210] along [010], in 89.9 Å² and 250 atoms; the film is strained by −3.3% and −3.5% in the plane and +4.8% along its normal", "values": {"valence_offset_eV": null, "conduction_offset_eV": null, "work_of_separation_J_per_m2": 0.34, "shortest_distance_across_A": 3.08, "interface_dipole_eV": null, "alignment": null}, "standard_errors": {"valence_offset_eV": null, "conduction_offset_eV": null, "interface_dipole_eV": null}, "definitions": {"valence_offset_eV": "The film's valence edge less the substrate's.", "conduction_offset_eV": "The film's conduction edge less the substrate's.", "work_of_separation_J_per_m2": "The energy to part the interface into two relaxed slabs, with the film still strained.", "shortest_distance_across_A": "The shortest distance between an atom of the substrate and one of the film.", "interface_dipole_eV": "How far joining raises the film's levels against the substrate's, from where a common vacuum level puts them.", "standard_errors": "Rough allowances for tied endings, a field in a slab, charge in r²SCAN's bands or a semimetal's gap on the k-mesh. They aren't statistical, and leave out the method's own error."}, "search": ["the learned potential PET-MAD, with D3's dispersion, relaxed 32 placings, and has a work of separation of 0.48 J/m² for this one", "Mg₂NF ends, before relaxing and in one cell of its face, in MgF, MgN at 1.0 Å, MgN at 1.8 Å, MgF at 2.8 Å", "Bi₂Te₂Se ends, before relaxing and in one cell of its face, in Te, Bi at 1.8 Å"], "other_endings": [], "bonding": "shortest distance across 3.08 Å (Te–F, the film's atom first); contacts within 1.17 times their covalent radii and 0.7 Å of both atoms' shortest: Te–Mg 2.2 per nm² at 3.12–3.13 Å", "structure": {"cell_A": [[4.156, 0.0, 0.0], [0.0, 21.634, 0.0], [0.0, 0.0, 64.0]], "symbols": "F Mg N Mg Mg N Mg F F Mg N Mg Mg N Mg F F Mg N Mg Mg N Mg F F Mg N Mg Mg N Mg F F Mg N Mg Mg N Mg F F Mg N Mg Mg N Mg F F Mg N Mg Mg N Mg F F Mg N Mg Mg N Mg F F Mg N Mg Mg N Mg F F Mg N Mg Mg N Mg F F Mg N Mg Mg N Mg F F Mg N Mg Mg N Mg F F Mg N Mg Mg N Mg F F Mg N Mg Mg N Mg F F Mg N Mg Mg N Mg F F Mg N Mg Mg N Mg F F Mg N Mg Mg N Mg F F Mg N Mg Mg N Mg F F Mg N Mg Mg N Mg F F Mg N Mg Mg N Mg F Te Bi Se Bi Te Te Bi Se Bi Te Te Bi Se Bi Te Te Bi Se Bi Te Te Bi Se Bi Te Te Bi Se Bi Te Te Bi Se Bi Te Te Bi Se Bi Te Te Bi Se Bi Te Te Bi Se Bi Te Te Bi Se Bi Te Te Bi Se Bi Te Te Bi Se Bi Te Te Bi Se Bi Te Te Bi Se Bi Te Te Bi Se Bi Te Te Bi Se Bi Te Te Bi Se Bi Te", "substrate_atoms": 160, "positions_from_the_learned_potential_A": [[2.07, 11.03, 7.03], [4.15, 10.81, 7.32], [2.07, 14.39, 8.09], [4.15, 14.11, 8.17], [2.08, 12.43, 8.72], [4.15, 12.08, 8.94], [2.08, 15.53, 9.87], [4.15, 15.17, 10.01], [2.08, 12.91, 10.9], [4.15, 12.6, 11.03], [2.08, 16.05, 11.88], [4.16, 15.71, 12.03], [2.08, 14.08, 12.69], [4.16, 13.74, 12.83], [4.16, 11.77, 13.65], [2.08, 11.43, 13.79], [2.08, 14.54, 14.75], [0.0, 14.2, 14.89], [4.16, 12.23, 15.71], [2.08, 11.89, 15.85], [2.08, 15.68, 16.53], [4.16, 15.34, 16.67], [4.16, 13.37, 17.49], [2.08, 13.03, 17.63], [2.08, 16.13, 18.59], [0.0, 15.79, 18.73], [4.16, 13.83, 19.55], [2.08, 13.49, 19.69], [0.0, 11.86, 20.36], [2.08, 11.53, 20.49], [0.01, 14.97, 21.36], [2.09, 14.68, 21.44], [0.02, 12.43, 22.35], [2.09, 12.04, 22.52], [0.03, 15.5, 23.43], [2.11, 15.16, 23.66], [0.03, 13.47, 24.22], [2.11, 13.2, 24.26], [2.1, 11.37, 25.08], [0.06, 11.18, 25.17], [4.15, 16.44, 7.03], [2.07, 16.21, 7.32], [4.15, 19.8, 8.09], [2.07, 19.52, 8.17], [4.15, 17.84, 8.72], [2.07, 17.49, 8.94], [4.15, 20.94, 9.87], [2.08, 20.57, 10.01], [4.16, 18.32, 10.9], [2.08, 18.01, 11.03], [4.16, 21.46, 11.88], [2.08, 21.12, 12.03], [4.16, 19.49, 12.69], [2.08, 19.15, 12.83], [2.08, 17.18, 13.65], [4.16, 16.84, 13.79], [4.16, 19.95, 14.75], [2.08, 19.61, 14.89], [2.08, 17.64, 15.71], [0.0, 17.3, 15.85], [4.16, 21.09, 16.53], [2.08, 20.74, 16.67], [2.08, 18.78, 17.49], [4.16, 18.44, 17.63], [4.16, 21.54, 18.59], [2.08, 21.2, 18.73], [2.08, 19.24, 19.55], [0.0, 18.9, 19.69], [2.08, 17.27, 20.37], [0.0, 16.93, 20.49], [2.07, 20.38, 21.36], [4.15, 20.09, 21.43], [2.09, 17.83, 22.36], [0.01, 17.45, 22.53], [2.07, 20.9, 23.42], [4.15, 20.56, 23.65], [2.09, 18.87, 24.23], [0.02, 18.61, 24.27], [0.03, 16.78, 25.1], [2.13, 16.64, 25.19], [2.07, 0.21, 7.03], [4.15, 21.62, 7.32], [2.07, 3.57, 8.09], [4.15, 3.29, 8.17], [2.08, 1.61, 8.72], [4.15, 1.27, 8.94], [2.08, 4.71, 9.87], [4.15, 4.35, 10.01], [2.08, 2.09, 10.9], [4.15, 1.78, 11.03], [2.08, 5.23, 11.88], [4.16, 4.89, 12.03], [2.08, 3.26, 12.69], [4.16, 2.92, 12.83], [4.16, 0.96, 13.65], [2.08, 0.62, 13.79], [2.08, 3.72, 14.75], [0.0, 3.38, 14.89], [4.16, 1.42, 15.71], [2.08, 1.08, 15.85], [2.08, 4.86, 16.53], [4.16, 4.52, 16.67], [4.16, 2.56, 17.49], [2.08, 2.21, 17.63], [2.08, 5.32, 18.59], [0.0, 4.98, 18.73], [4.16, 3.01, 19.55], [2.08, 2.67, 19.69], [4.15, 1.04, 20.36], [2.07, 0.71, 20.49], [4.15, 4.15, 21.36], [2.07, 3.87, 21.44], [4.14, 1.62, 22.35], [2.07, 1.23, 22.52], [4.13, 4.68, 23.44], [2.05, 4.35, 23.66], [4.13, 2.65, 24.22], [2.05, 2.38, 24.27], [2.05, 0.55, 25.08], [4.1, 0.36, 25.17], [4.15, 5.62, 7.03], [2.07, 5.4, 7.32], [4.15, 8.98, 8.09], [2.07, 8.7, 8.17], [4.15, 7.02, 8.72], [2.07, 6.67, 8.94], [4.15, 10.12, 9.87], [2.08, 9.76, 10.01], [4.16, 7.5, 10.9], [2.08, 7.19, 11.03], [4.16, 10.64, 11.88], [2.08, 10.3, 12.03], [4.16, 8.67, 12.69], [2.08, 8.33, 12.83], [2.08, 6.37, 13.65], [4.16, 6.03, 13.79], [4.16, 9.13, 14.75], [2.08, 8.79, 14.89], [2.08, 6.82, 15.71], [0.0, 6.48, 15.85], [4.16, 10.27, 16.53], [2.08, 9.93, 16.67], [2.08, 7.96, 17.49], [4.16, 7.62, 17.63], [4.16, 10.73, 18.59], [2.08, 10.39, 18.73], [2.08, 8.42, 19.55], [0.0, 8.08, 19.69], [2.08, 6.45, 20.37], [4.15, 6.12, 20.49], [2.08, 9.56, 21.36], [0.01, 9.27, 21.43], [2.07, 7.01, 22.35], [4.15, 6.63, 22.53], [2.09, 10.09, 23.42], [0.01, 9.75, 23.65], [2.07, 8.06, 24.22], [4.14, 7.79, 24.27], [4.13, 5.97, 25.1], [2.03, 5.84, 25.19], [3.09, 9.35, 56.97], [1.01, 10.56, 55.14], [3.09, 11.76, 53.22], [3.09, 9.36, 51.31], [1.01, 10.56, 49.48], [3.09, 11.76, 46.17], [3.09, 9.36, 44.34], [1.01, 10.56, 42.42], [3.09, 11.77, 40.5], [1.01, 12.97, 38.67], [1.01, 10.56, 35.36], [3.09, 11.77, 33.53], [3.02, 9.35, 31.62], [0.95, 10.52, 29.75], [2.97, 11.79, 27.98], [1.01, 12.96, 56.97], [3.09, 14.16, 55.14], [1.01, 15.37, 53.22], [1.02, 12.97, 51.31], [3.09, 14.17, 49.48], [1.01, 15.37, 46.17], [1.01, 12.97, 44.34], [3.09, 14.17, 42.42], [1.02, 15.37, 40.5], [3.09, 16.57, 38.67], [3.09, 14.17, 35.36], [1.01, 15.37, 33.53], [0.89, 12.99, 31.56], [3.0, 14.23, 29.73], [0.84, 15.36, 27.83], [3.09, 16.57, 56.97], [1.01, 17.77, 55.14], [3.09, 18.97, 53.22], [3.09, 16.57, 51.31], [1.01, 17.78, 49.48], [3.09, 18.98, 46.17], [3.09, 16.57, 44.34], [1.01, 17.78, 42.42], [3.09, 18.98, 40.5], [1.01, 20.18, 38.67], [1.01, 17.77, 35.36], [3.09, 18.98, 33.53], [3.05, 16.61, 31.59], [0.98, 17.8, 29.63], [3.04, 19.02, 27.79], [1.01, 20.17, 56.97], [3.09, 21.37, 55.14], [1.01, 0.95, 53.22], [1.02, 20.18, 51.31], [3.09, 21.38, 49.48], [1.01, 0.95, 46.17], [1.01, 20.18, 44.34], [3.09, 21.38, 42.42], [1.02, 0.95, 40.5], [3.09, 2.15, 38.67], [3.09, 21.38, 35.36], [1.01, 0.95, 33.53], [1.08, 20.16, 31.61], [3.15, 21.34, 29.75], [1.13, 0.98, 27.98], [3.09, 2.14, 56.97], [1.01, 3.35, 55.14], [3.09, 4.55, 53.22], [3.09, 2.15, 51.31], [1.01, 3.35, 49.48], [3.09, 4.55, 46.17], [3.09, 2.15, 44.34], [1.01, 3.35, 42.42], [3.09, 4.56, 40.5], [1.01, 5.76, 38.67], [1.01, 3.35, 35.36], [3.09, 4.55, 33.53], [3.2, 2.17, 31.57], [1.1, 3.41, 29.74], [3.25, 4.55, 27.84], [1.01, 5.75, 56.97], [3.09, 6.95, 55.14], [1.01, 8.16, 53.22], [1.02, 5.76, 51.31], [3.09, 6.96, 49.48], [1.01, 8.16, 46.17], [1.01, 5.76, 44.34], [3.09, 6.96, 42.42], [1.02, 8.16, 40.5], [3.09, 9.36, 38.67], [3.09, 6.96, 35.36], [1.01, 8.16, 33.53], [1.05, 5.79, 31.59], [3.11, 6.99, 29.63], [1.04, 8.2, 27.79]], "relaxed_positions_A": [[2.07, 11.03, 7.03], [4.15, 10.81, 7.32], [2.07, 14.39, 8.09], [4.15, 14.11, 8.17], [2.08, 12.43, 8.72], [4.15, 12.08, 8.94], [2.08, 15.53, 9.87], [4.15, 15.17, 10.01], [2.08, 12.91, 10.9], [4.15, 12.6, 11.03], [2.08, 16.05, 11.88], [4.16, 15.71, 12.03], [2.08, 14.08, 12.69], [4.16, 13.74, 12.83], [4.16, 11.77, 13.65], [2.08, 11.43, 13.79], [2.08, 14.54, 14.75], [0.0, 14.2, 14.89], [4.16, 12.23, 15.71], [2.08, 11.89, 15.85], [2.08, 15.68, 16.53], [4.16, 15.34, 16.67], [4.16, 13.37, 17.49], [2.08, 13.03, 17.63], [2.08, 16.13, 18.59], [0.0, 15.79, 18.73], [4.16, 13.83, 19.55], [2.08, 13.49, 19.69], [0.0, 11.86, 20.35], [2.08, 11.52, 20.5], [0.01, 14.96, 21.36], [2.09, 14.63, 21.49], [0.01, 12.42, 22.38], [2.09, 12.05, 22.52], [0.02, 15.49, 23.44], [2.1, 15.15, 23.65], [0.02, 13.47, 24.22], [2.1, 13.19, 24.31], [2.1, 11.34, 25.07], [0.05, 11.11, 25.24], [4.15, 16.44, 7.03], [2.07, 16.21, 7.32], [4.15, 19.8, 8.09], [2.07, 19.52, 8.17], [4.15, 17.84, 8.72], [2.07, 17.49, 8.94], [4.15, 20.94, 9.87], [2.08, 20.57, 10.01], [4.16, 18.32, 10.9], [2.08, 18.01, 11.03], [4.16, 21.46, 11.88], [2.08, 21.12, 12.03], [4.16, 19.49, 12.69], [2.08, 19.15, 12.83], [2.08, 17.18, 13.65], [4.16, 16.84, 13.79], [4.16, 19.95, 14.75], [2.08, 19.61, 14.89], [2.08, 17.64, 15.71], [0.0, 17.3, 15.85], [4.16, 21.09, 16.53], [2.08, 20.74, 16.67], [2.08, 18.78, 17.49], [4.16, 18.44, 17.63], [4.16, 21.54, 18.59], [2.08, 21.2, 18.73], [2.08, 19.24, 19.55], [0.0, 18.9, 19.69], [2.08, 17.27, 20.36], [0.0, 16.93, 20.51], [2.07, 20.37, 21.36], [4.15, 20.03, 21.49], [2.08, 17.82, 22.39], [0.0, 17.45, 22.52], [2.07, 20.89, 23.43], [4.15, 20.55, 23.65], [2.08, 18.87, 24.22], [0.0, 18.6, 24.32], [0.02, 16.75, 25.08], [2.11, 16.59, 25.25], [2.07, 0.21, 7.03], [4.15, 21.62, 7.32], [2.07, 3.57, 8.09], [4.15, 3.29, 8.17], [2.08, 1.61, 8.72], [4.15, 1.27, 8.94], [2.08, 4.71, 9.87], [4.15, 4.35, 10.01], [2.08, 2.09, 10.9], [4.15, 1.78, 11.03], [2.08, 5.23, 11.88], [4.16, 4.89, 12.03], [2.08, 3.26, 12.69], [4.16, 2.92, 12.83], [4.16, 0.96, 13.65], [2.08, 0.62, 13.79], [2.08, 3.72, 14.75], [0.0, 3.38, 14.89], [4.16, 1.42, 15.71], [2.08, 1.08, 15.85], [2.08, 4.86, 16.53], [4.16, 4.52, 16.67], [4.16, 2.56, 17.49], [2.08, 2.21, 17.63], [2.08, 5.32, 18.59], [0.0, 4.98, 18.73], [4.16, 3.01, 19.55], [2.08, 2.67, 19.69], [4.15, 1.05, 20.35], [2.07, 0.7, 20.5], [4.15, 4.14, 21.36], [2.07, 3.81, 21.49], [4.15, 1.61, 22.38], [2.07, 1.23, 22.52], [4.14, 4.67, 23.44], [2.06, 4.33, 23.65], [4.14, 2.65, 24.22], [2.06, 2.37, 24.31], [2.06, 0.52, 25.07], [4.11, 0.29, 25.23], [4.15, 5.62, 7.03], [2.07, 5.4, 7.32], [4.15, 8.98, 8.09], [2.07, 8.7, 8.17], [4.15, 7.02, 8.72], [2.07, 6.67, 8.94], [4.15, 10.12, 9.87], [2.08, 9.76, 10.01], [4.16, 7.5, 10.9], [2.08, 7.19, 11.03], [4.16, 10.64, 11.88], [2.08, 10.3, 12.03], [4.16, 8.67, 12.69], [2.08, 8.33, 12.83], [2.08, 6.37, 13.65], [4.16, 6.03, 13.79], [4.16, 9.13, 14.75], [2.08, 8.79, 14.89], [2.08, 6.82, 15.71], [0.0, 6.48, 15.85], [4.16, 10.27, 16.53], [2.08, 9.93, 16.67], [2.08, 7.96, 17.49], [4.16, 7.62, 17.63], [4.16, 10.73, 18.59], [2.08, 10.39, 18.73], [2.08, 8.42, 19.55], [0.0, 8.08, 19.69], [2.08, 6.45, 20.36], [4.15, 6.11, 20.51], [2.08, 9.55, 21.36], [0.01, 9.21, 21.5], [2.07, 7.0, 22.39], [4.15, 6.64, 22.52], [2.09, 10.07, 23.43], [0.01, 9.74, 23.65], [2.08, 8.05, 24.23], [4.15, 7.78, 24.32], [4.14, 5.93, 25.08], [2.04, 5.77, 25.25], [3.09, 9.36, 56.99], [1.02, 10.57, 55.16], [3.09, 11.77, 53.24], [3.1, 9.37, 51.33], [1.02, 10.57, 49.5], [3.09, 11.77, 46.2], [3.09, 9.37, 44.37], [1.01, 10.57, 42.44], [3.1, 11.77, 40.52], [1.02, 12.98, 38.7], [1.01, 10.57, 35.39], [3.09, 11.77, 33.56], [3.05, 9.35, 31.67], [0.98, 10.51, 29.76], [3.02, 11.8, 28.01], [1.01, 12.97, 56.99], [3.09, 14.17, 55.16], [1.02, 15.38, 53.24], [1.02, 12.98, 51.33], [3.09, 14.18, 49.5], [1.01, 15.38, 46.2], [1.01, 12.97, 44.37], [3.09, 14.18, 42.44], [1.02, 15.38, 40.52], [3.09, 16.58, 38.7], [3.09, 14.18, 35.39], [1.01, 15.38, 33.56], [0.95, 12.97, 31.63], [3.05, 14.22, 29.8], [0.92, 15.34, 27.9], [3.09, 16.57, 56.99], [1.02, 17.78, 55.16], [3.09, 18.98, 53.24], [3.1, 16.58, 51.33], [1.02, 17.78, 49.5], [3.09, 18.98, 46.2], [3.09, 16.58, 44.37], [1.01, 17.78, 42.44], [3.1, 18.99, 40.52], [1.02, 20.19, 38.7], [1.01, 17.78, 35.39], [3.09, 18.98, 33.56], [3.07, 16.62, 31.62], [1.02, 17.82, 29.62], [3.09, 19.03, 27.76], [1.01, 20.18, 56.99], [3.09, 21.38, 55.16], [1.02, 0.95, 53.24], [1.02, 20.19, 51.33], [3.09, 21.39, 49.5], [1.01, 0.95, 46.2], [1.01, 20.19, 44.37], [3.09, 21.39, 42.44], [1.02, 0.96, 40.52], [3.09, 2.16, 38.7], [3.09, 21.39, 35.39], [1.01, 0.96, 33.56], [1.05, 20.17, 31.66], [3.12, 21.33, 29.76], [1.08, 0.99, 28.01], [3.09, 2.15, 56.99], [1.02, 3.35, 55.16], [3.09, 4.56, 53.24], [3.1, 2.16, 51.33], [1.02, 3.36, 49.5], [3.09, 4.56, 46.2], [3.09, 2.16, 44.37], [1.01, 3.36, 42.44], [3.1, 4.56, 40.52], [1.02, 5.76, 38.7], [1.01, 3.36, 35.39], [3.09, 4.56, 33.56], [3.15, 2.15, 31.63], [1.05, 3.4, 29.8], [3.18, 4.52, 27.91], [1.01, 5.76, 56.99], [3.09, 6.96, 55.16], [1.02, 8.16, 53.24], [1.02, 5.76, 51.33], [3.09, 6.97, 49.5], [1.01, 8.17, 46.2], [1.01, 5.76, 44.37], [3.09, 6.97, 42.44], [1.02, 8.17, 40.52], [3.09, 9.37, 38.7], [3.09, 6.96, 35.39], [1.01, 8.17, 33.56], [1.03, 5.8, 31.62], [3.08, 7.0, 29.61], [1.0, 8.21, 27.75]], "largest_force_eV_per_A": 0.019}, "notes_on_the_results": {"warnings": ["Spin–orbit coupling may close or invert Bi₂Te₂Se's gap, so its edges may be out by a few tenths of an eV.", "The comparison with measurements had no search of the whole zone, and took every spin–orbit shift from r²SCAN, so it doesn't test how the edges of Bi₂Te₂Se are found here."], "why_null": "Values of valence_offset_eV, conduction_offset_eV, interface_dipole_eV and alignment that aren't known to be sound are left out."}, "run_times": ["structure search with the learned potential PET-MAD and D3 (250 atoms): 282 s on 16 vCPUs (AMD EPYC).", "r²SCAN+rVV10 potentials and edges of a bulk crystal in our DFT code, 2 runs (5 to 8 atoms): 4 to 8 s each on 16 vCPUs (AMD EPYC).", "HSE06 band edges of a bulk crystal in our DFT code, 2 runs (5 to 8 atoms): 4 to 10 s each on 16 vCPUs (AMD EPYC).", "r²SCAN+rVV10 relaxation of a slab in our DFT code, 3 runs (90 to 250 atoms): 82 to 2,874 s each on 16 vCPUs (Intel Xeon).", "r²SCAN+rVV10 single point of a slab in our DFT code (250 atoms): 441 s on 60 vCPUs (Intel Xeon).", "r²SCAN+rVV10 single point of a slab in our DFT code, 2 runs (90 to 160 atoms): 143 to 218 s each on 16 vCPUs (Intel Xeon).", "HSE06 band edges of Mg₂NF, at listed points and over the zone, in our DFT code (8 atoms): 10 s on 16 vCPUs (AMD EPYC).", "HSE06 band edges of Bi₂Te₂Se, at listed points and over the zone, in our DFT code (5 atoms): 17 s on 16 vCPUs (Intel Xeon).", "HSE06 band edges of Bi₂Te₂Se over the zone, without and with spin–orbit coupling, each started from r²SCAN, in our DFT code (5 atoms): 172 s on 16 vCPUs (Intel Xeon)."]}